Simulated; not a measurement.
{"property": "nucleation of a metal on a surface: a small cluster, flat against heaped", "metal": "Mo", "atoms": 3, "substrate": "bare hexagonal La₂O₃(0001)", "series": ["Mo clusters on bare hexagonal La₂O₃(0001), by the number of atoms", "Clusters of 3 atoms on bare hexagonal La₂O₃(0001), by the metal", "Clusters of 3 Mo atoms, by the substrate"], "slab": "The slab was cut from the bulk crystal, with 2 layers of five planes, of which the lowest is held. Its back is bare and relaxed. Its cell has 90 atoms.", "method": "Plane-wave PAW DFT, with a dipole correction, a 2×2 k-mesh and 0.03 eV of Gaussian smearing, from which the energies are extrapolated to none. r²SCAN+rVV10 (cutoff 570 eV) chose the structures. PBEsol (510 eV) and rev-vdW-DF2 (510 eV) relaxed those again wherever they give a value, with no wider search. All are on r²SCAN+rVV10's lattice. In the DFT code each final energy had a search for lower electronic states with collinear spins, which doesn't try every magnetic order. There is no spin–orbit, zero-point or thermal term, and no vibrations were calculated. The free atom is in each method's lowest state, which needn't be the real atom's.", "search": "The learned potentials PET-MAD-S v1.6.0 and PET-OMat-S v1.0.0 (with D3) and a third one relaxed 370 random, grown and altered starts, and any that split or came within 4.3 Å of its periodic image was dropped. r²SCAN+rVV10 at 450 eV on a 1×1 k-mesh shifted off Γ began to relax 15 of their low structures, and went on with 4, of which 3 had the full settings. A potential also chose some of the relaxations' steps, but every structure here ends on DFT's own forces (at most 0.06 eV/Å, or 0.08 in the other relaxed methods).", "definitions": "A cluster is heaped if an atom sits on top of others, or stands over 1.2 Å above one and clearly further from the slab, so an upright one counts. Any other is called flat, and can be tilted, puckered or even three-dimensional. Either may be a saddle. One under which a bond of the slab has parted counts apart, as reacted. Reactions, alloying and defects weren't searched for. But for their difference, the energies are of the lower of flat and heaped, and a positive binding is a gain.", "known_errors": "This method missed our own marks against measurements. In r²SCAN+rVV10, dimers' binding on metals had a median error of 47% (0.09 eV; always guessing the measured median gives 34%), too strong in 6 of 14, with the right sign in 10 of 11 changes over 0.1 eV. Lone atoms' binding, nearly all on metals, had a median error of 26% (0.53 eV; always guessing the measured median gives 15%), too strong in 21 of 26, with the right sign in 48 of 62 changes over 0.1 eV. Whether the flat cluster of six is the lower gave the observed wetting in 50 of 59 pairs, and wrongly said 'wets' in 9 and 'does not wet' in 0, while guessing that metals alone are wetted gets 50. No nitride, silica or passivated face was among these. A search of twice the effort from another seed, on 25 random pairs of this sort, ended over 0.1 eV lower for 8 of 129 structures and as much higher for 1 (by at most 1.2 eV, or 11% of that one's binding against free atoms). It found 6 forms that the first hadn't, and missed 3. With a denser mesh (and a metal one layer thicker) or a wider sheet, the binding per atom of 12 clusters of four against free atoms moved by at most 0.09 eV (2%). Heaped less flat moved by at most 0.11 eV (10% of its mean size), but for one case whose new search missed the lowest heap, by 2.0 eV.", "energies_eV": {"heaped less flat, for the whole cluster (positive if flat is lower)": {"r²SCAN+rVV10": 1.74, "PBEsol": 1.5, "rev-vdW-DF2": 1.55}, "binding per atom, against lone adatoms": {"r²SCAN+rVV10": 2.14, "PBEsol": 2.89, "rev-vdW-DF2": 2.61}, "binding of the last atom, against a lone adatom": {"r²SCAN+rVV10": 3.14, "PBEsol": 3.74, "rev-vdW-DF2": 3.41}, "energy per atom over the bulk metal": {"r²SCAN+rVV10": 3.04, "PBEsol": 3.08, "rev-vdW-DF2": 2.98}, "binding per atom, against free atoms": {"r²SCAN+rVV10": 2.95, "PBEsol": 4.04, "rev-vdW-DF2": 3.78}}, "agreement_on_the_sign": {"heaped less flat, for the whole cluster (positive if flat is lower)": "all 3 methods agree", "binding per atom, against lone adatoms": "all 3 methods agree"}, "structures_in_r²SCAN+rVV10": {"surface_cell_ang": [[11.79, 0.0], [-5.89, 10.21]], "flat": {"shape": "planar", "raised_atoms": 0, "distances_between_neighbours_ang": [2.25, 2.25, 2.26], "each_atom's_nearest_in_the_slab_ang": ["O 2.11", "O 2.11", "O 2.12"], "heights_over_the_clean_slab's_highest_atom_but_H_ang": [2.06, 2.05, 2.02], "largest_move_of_a_slab_atom_but_H_ang": 0.22, "bader_charge_e": 0.3, "atoms'_Hirshfeld_moments_muB": [0.7, 0.8, 0.0], "moment_of_the_cell_muB": 2.0, "highest_filled_and_lowest_empty_level_on_the_mesh_from_the_vacuum_eV": [-4.03, -3.06], "binding_within_the_cluster_lifted_off_and_frozen_eV": 3.84, "binding_of_that_frozen_cluster_to_the_slab_eV": 5.0, "distance_to_its_periodic_image_ang": 9.5, "atoms_from_its_middle_ang": ["Mo 0.00 1.30 0.01", "Mo 1.13 -0.65 0.01", "Mo -1.12 -0.65 -0.02"], "nearest_slab_atoms_ang": ["O -0.02 2.32 -1.83", "O 2.01 -1.19 -1.83", "O -2.07 -1.20 -1.84", "La -2.01 1.12 -2.63", "La -0.03 -2.31 -2.63", "La 1.96 1.13 -2.64"]}, "heaped": {"shape": "planar", "raised_atoms": 1, "distances_between_neighbours_ang": [2.21, 2.23, 2.39], "each_atom's_nearest_in_the_slab_ang": ["O 2.13", "O 2.18, O 2.18", "O 3.89"], "heights_over_the_clean_slab's_highest_atom_but_H_ang": [2.11, 1.37, 3.51], "largest_move_of_a_slab_atom_but_H_ang": 0.38, "bader_charge_e": 0.31, "atoms'_Hirshfeld_moments_muB": [-0.2, -0.5, 0.9], "moment_of_the_cell_muB": 0.0, "highest_filled_and_lowest_empty_level_on_the_mesh_from_the_vacuum_eV": [-3.48, -2.81], "binding_within_the_cluster_lifted_off_and_frozen_eV": 4.02, "binding_of_that_frozen_cluster_to_the_slab_eV": 3.08, "distance_to_its_periodic_image_ang": 9.9, "atoms_from_its_middle_ang": ["Mo -0.03 1.34 -0.22", "Mo 0.03 -0.93 -0.96", "Mo 0.00 -0.40 1.18"], "nearest_slab_atoms_ang": ["O 0.05 2.08 -2.21", "O 1.77 -1.59 -2.09", "O -1.72 -1.59 -2.10", "La 0.03 -2.84 -3.27", "La 1.95 0.74 -2.87", "La -1.90 0.75 -2.87"]}}, "lone_adatom": {"binding_against_the_free_atom_eV": {"r²SCAN+rVV10": 0.81, "PBEsol": 1.14, "rev-vdW-DF2": 1.18}, "in_r²SCAN+rVV10": {"each_atom's_nearest_in_the_slab_ang": ["O 1.95"], "heights_over_the_clean_slab's_highest_atom_but_H_ang": [2.11], "largest_move_of_a_slab_atom_but_H_ang": 0.16, "bader_charge_e": 0.01, "atoms'_Hirshfeld_moments_muB": [3.8], "moment_of_the_cell_muB": 4.0, "highest_filled_and_lowest_empty_level_on_the_mesh_from_the_vacuum_eV": [-3.37, -2.21]}}, "free_atom's_unpaired_electrons": {"r²SCAN+rVV10": 6.0, "PBEsol": 6.0, "rev-vdW-DF2": 6.0, "HSE06+D3(BJ)": 6.0}, "bulk_metal_cohesive_energy_eV": {"r²SCAN+rVV10": 5.99, "PBEsol": 7.12, "rev-vdW-DF2": 6.76}, "clean_slab_in_r²SCAN+rVV10": {"band_edges_from_the_vacuum_on_a_3x3_mesh_through_Gamma_eV": [-5.77, -1.35]}, "other_runs": "Those of the lone adatom, the clean slab and the other references are in this pair's record of two atoms, and each smaller cluster's in its own.", "run_times": ["relaxations with a learned potential, and not DFT, 4 runs (93 atoms): 1 to 9 s each on one shared H100.", "search for a cluster's structures on the learned potential PET-MAD-S v1.6.0 (93 atoms): 362 s on 8 vCPUs (Intel Xeon).", "search for a cluster's structures on the learned potential PET-OMat-S v1.0.0 (93 atoms): 534 s on 8 vCPUs (AMD EPYC).", "r²SCAN+rVV10 points of a first look at a cluster, in the DFT code, 7 runs (93 atoms): 800 to 2,938 s each on 8 vCPUs (AMD EPYC 9755, Intel Xeon).", "r²SCAN+rVV10 points of a first look at a cluster (first steps chosen on PET-OMat-S v1.0.0, corrected to them), in the DFT code, 4 runs (93 atoms): 550 to 2,301 s each on 8 vCPUs (AMD EPYC 9755, Intel Xeon).", "r²SCAN+rVV10 points of a first look at a cluster (first steps chosen on PET-MAD-S v1.6.0, corrected to them), in the DFT code, 4 runs (93 atoms): 919 to 2,748 s each on 8 vCPUs (AMD EPYC 9755, Intel Xeon).", "r²SCAN+rVV10 points that relax a cluster (first steps chosen on PET-MAD-S v1.6.0, corrected to them), in the DFT code, 2 runs (93 atoms): 317 to 845 s each on 8 vCPUs (AMD EPYC, Intel Xeon).", "r²SCAN+rVV10 points that relax a cluster, in the DFT code, 2 runs (93 atoms): 607 to 864 s each on 8 vCPUs (AMD EPYC 9755, Intel Xeon).", "r²SCAN+rVV10 points that relax a cluster, with the search for lower states (first steps chosen on PET-MAD-S v1.6.0, corrected to them), in the DFT code, 2 runs (93 atoms): 1,709 to 7,461 s each on 16 vCPUs (AMD EPYC, Intel Xeon).", "r²SCAN+rVV10 points that relax a cluster, with the search for lower states, in the DFT code (93 atoms): 2,160 s on 16 vCPUs (Intel Xeon).", "PBEsol points that relax a cluster, with the search for lower states (first steps chosen on PET-MAD-S v1.6.0, corrected to them), in the DFT code, 2 runs (93 atoms): 977 to 1,079 s each on 16 vCPUs (AMD EPYC, AMD EPYC 9755).", "rev-vdW-DF2 points that relax a cluster, with the search for lower states (first steps chosen on PET-MAD-S v1.6.0, corrected to them), in the DFT code, 2 runs (93 atoms): 836 to 1,904 s each on 16 vCPUs (Intel Xeon).", "r²SCAN+rVV10 single points of a cluster lifted off its slab, with the search for lower states, in the DFT code, 2 runs (3 atoms): 244 to 1,000 s each on 8 vCPUs (AMD EPYC 9755, Intel Xeon)."]}